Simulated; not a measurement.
{"formula": "Fr4CrS4", "space_group": "P4_2/nmc", "property": "orbital make-up of the electronic states", "method": {"name": "r²SCAN+rVV10, with Löwdin's projections of the states", "program": "our DFT code", "known_error": "In our tests on 61 crystals, our DFT code and VASP agreed within 0.05 eV on a centre and 1 point on a share nine times in ten, but another choice of orbitals often changes a share by 10 to 60% of itself, and typically moves a centre by 0.1 eV, or by 0.3 for an early metal's d and 0.7 for a metal's p."}, "notes": ["Our DFT code projects the states on free atoms' orbitals, made orthogonal by Löwdin's method, and our own script averages over energy, so counts and shares are approximate.", "A shell's centre is the mean energy of the middle 80% of its filled states, over all its element's atoms, and its marks are the means around their 10% and 90% points. Its count includes its share of the bonds, so a formally empty shell has one too.", "Energies are from the valence-band top, and states are counted down to −17 eV. A shell may have gaps between its marks, so its centre is a mean and needn't be a level. Weight in a distant band can pull a mark far out, and the centre too.", "The shares of the highest filled and the lowest empty state are means over any states that are degenerate with them. Those within 0.3 eV can differ, since a flatter band nearby can outweigh that state.", "The rest of the states lies in shells that aren't named, such as most elements' outer s, or in no orbital, as between the atoms. Most metals' empty p shells aren't projected on, so their neighbours' counts and shares take in part of that weight.", "The values leave out spin–orbit coupling.", "The remaining notes are on the crystal's structure and ground state.", "Nearly all the compounds of Fr from which the hull is built are copies of like elements' compounds, so a missing competing phase is likelier than usual.", "Without a U, the gap in r²SCAN+rVV10 of a compound with moments on an open d shell can be several times too narrow.", "r²SCAN+rVV10 can choose the wrong magnetic order, or give one to a crystal that really has none."], "caution": "The crystal's structure or ground state is in some doubt; see the notes after the results.", "values": {"filled_shells": {"Cr 3d": {"electrons_per_atom": 4.8, "centre_eV": -2.48, "lower_mark_eV": null, "upper_mark_eV": -0.2}, "S 3p": {"electrons_per_atom": 5.0, "centre_eV": -2.0, "lower_mark_eV": -3.3, "upper_mark_eV": -0.8}}, "shares_within_0.3_eV_of_the_valence_band_top_percent": {"S 3p": 52, "Cr 3d": 41, "the rest": 8}, "shares_within_0.3_eV_of_the_conduction_band_bottom_percent": {"Cr 3d": 47, "S 3p": 35, "the rest": 17}, "shares_of_the_highest_filled_state_percent": {"S 3p": 57, "Cr 3d": 37, "the rest": 6}, "shares_of_the_lowest_empty_state_percent": {"Cr 3d": 46, "S 3p": 29, "the rest": 24}}, "structure": {"origin_choice": 2, "cell": {"a": 9.619, "c": 7.229}, "sites": [["Fr", "8g", 0.25, 0.0352, 0.606], ["Cr", "2a", 0.75, 0.25, 0.75], ["S", "8g", 0.25, 0.5601, 0.0813]], "relaxed_in": "r²SCAN+rVV10", "starting_structure": "a guess, made by putting other elements into another crystal's structure, with its cell estimated from like compounds, by learned potentials and a fit to DFT's volumes"}, "ground_state": {"method": "r²SCAN+rVV10", "program": "our DFT code", "energy_above_hull_meV_per_atom": 0, "magnetic_order": "antiferromagnetic", "kind_of_order_is_decided_in_this_method": false}, "notes_on_the_results": {"notes": ["Part of Cr 3d lies far down, among the s bands, which pull its lower mark down to −5.0 eV, so that isn't given as a value.", "The remaining notes are on the crystal's structure and ground state.", "The magnetic order is undecided, since the lowest states are too close to rank with confidence. The spins lie 7.2 Å or more apart and hardly couple, so they would be paramagnetic at all but the lowest temperatures.", "The gap depends on the order: in r²SCAN+rVV10 and on the same k-points, another state, with a net moment of 2.0 μB per formula unit, has a gap that is 0.12 eV narrower."]}, "run_times": {"this_property": ["Our DFT code, r²SCAN+rVV10 single point with density of states (36 atoms, 36 k-points, 128-point k-mesh for the density of states, spin-polarised): 7.1 min on 16 vCPUs (AMD EPYC)."]}}